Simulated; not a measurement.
{"series": "Diffusion of Se along the Σ3 (111)[1-10] symmetric tilt boundary of metals", "what_changes": "the host", "about": "These values are gathered from the members' own records, and the series may have further members that aren't given here. A pair of members is compared in the methods that have both. The methods disagree on it if two put it in opposite orders, each by more than any stated margin, and it's otherwise too close to tell if one is within that margin. Signs are counted likewise. A percentage is null where the mean size is within the margin. Agreement between methods doesn't show that they're right.", "quantities": [{"quantity": "activation energy in the easiest direction, in eV", "methods_and_checks": ["r²SCAN forms and saddles in the DFT code, from a learned potential's search, with the other methods as single points on those structures, scaled to their own lattices. They're at 0 K, with one defect in a small periodic cell. Each activation energy counts from the lowest state in its own cell, so a boundary that binds the mover can have a higher one than the crystal and still carry more. H, B, C, N and O were made to travel only as interstitials. This sort missed its lab check, of activation energies in metals. Differences between guests in one metal were off by 0.41 eV, or 148% of their measured size. Differences between metals' self-diffusion were off by 0.50 eV, or 54% of their measured size. Most guests' measurements are of the triple product, which includes segregation, and were compared with the route's top over the guest in the perfect crystal. The median of three of our higher-energy boundaries stood for a polycrystal. Each was taken in its easiest direction, though a real polycrystal needs the harder ones too."], "members": [{"member": "Cu (fcc)", "r²SCAN": 1.56, "PBEsol": 1.72, "RPBE": 1.36}, {"member": "Mo (bcc)", "r²SCAN": 1.32, "PBEsol": 1.4, "RPBE": 1.22}], "agreement": {"margin": 0.05, "all methods": {"on_each_member's_sign": {"agree": 2, "disagree": 0}, "on_each_pair's_order": {"agree": 1, "disagree": 0}}, "PBEsol against r²SCAN": {"on_each_member's_sign": {"agree": 2, "disagree": 0}, "on_each_pair's_order": {"agree": 1, "disagree": 0}, "mean_difference": 0.12, "mean_absolute_difference_as_percent_of_the_mean_size": 8.3, "mean_absolute_difference_in_changes_between_members_as_percent_of_their_mean_size": 33.3}, "RPBE against r²SCAN": {"on_each_member's_sign": {"agree": 2, "disagree": 0}, "on_each_pair's_order": {"agree": 1, "disagree": 0}, "mean_difference": -0.15, "mean_absolute_difference_as_percent_of_the_mean_size": 10.4, "mean_absolute_difference_in_changes_between_members_as_percent_of_their_mean_size": 41.7}}}, {"quantity": "segregation energy of the lowest state, in eV (negative where it's bound)", "methods_and_checks": ["r²SCAN forms and saddles in the DFT code, from a learned potential's search, with the other methods as single points on those structures, scaled to their own lattices. They're at 0 K, with one defect in a small periodic cell. Each activation energy counts from the lowest state in its own cell, so a boundary that binds the mover can have a higher one than the crystal and still carry more. H, B, C, N and O were made to travel only as interstitials. This sort missed its lab check, of activation energies in metals. Differences between guests in one metal were off by 0.41 eV, or 148% of their measured size. Differences between metals' self-diffusion were off by 0.50 eV, or 54% of their measured size. Most guests' measurements are of the triple product, which includes segregation, and were compared with the route's top over the guest in the perfect crystal. The median of three of our higher-energy boundaries stood for a polycrystal. Each was taken in its easiest direction, though a real polycrystal needs the harder ones too."], "members": [{"member": "Cu (fcc)", "r²SCAN": -0.01, "PBEsol": -0.01, "RPBE": 0.0}, {"member": "Mo (bcc)", "r²SCAN": -1.54, "PBEsol": -1.26, "RPBE": -1.28}], "agreement": {"margin": 0.05, "all methods": {"on_each_member's_sign": {"agree": 1, "disagree": 0, "too_close_to_tell": 1}, "on_each_pair's_order": {"agree": 1, "disagree": 0}}, "PBEsol against r²SCAN": {"on_each_member's_sign": {"agree": 1, "disagree": 0, "too_close_to_tell": 1}, "on_each_pair's_order": {"agree": 1, "disagree": 0}, "mean_difference": 0.14, "mean_absolute_difference_as_percent_of_the_mean_size": 18.1, "mean_absolute_difference_in_changes_between_members_as_percent_of_their_mean_size": 18.3}, "RPBE against r²SCAN": {"on_each_member's_sign": {"agree": 1, "disagree": 0, "too_close_to_tell": 1}, "on_each_pair's_order": {"agree": 1, "disagree": 0}, "mean_difference": 0.135, "mean_absolute_difference_as_percent_of_the_mean_size": 17.4, "mean_absolute_difference_in_changes_between_members_as_percent_of_their_mean_size": 16.3}}}, {"quantity": "activation energy in the easiest direction less the perfect crystal's, in eV", "methods_and_checks": ["r²SCAN forms and saddles in the DFT code, from a learned potential's search, with the other methods as single points on those structures, scaled to their own lattices. They're at 0 K, with one defect in a small periodic cell. Each activation energy counts from the lowest state in its own cell, so a boundary that binds the mover can have a higher one than the crystal and still carry more. H, B, C, N and O were made to travel only as interstitials. This sort missed its lab check, of activation energies in metals. Differences between guests in one metal were off by 0.41 eV, or 148% of their measured size. Differences between metals' self-diffusion were off by 0.50 eV, or 54% of their measured size. Most guests' measurements are of the triple product, which includes segregation, and were compared with the route's top over the guest in the perfect crystal. The median of three of our higher-energy boundaries stood for a polycrystal. Each was taken in its easiest direction, though a real polycrystal needs the harder ones too."], "members": [{"member": "Cu (fcc)"}, {"member": "Mo (bcc)", "r²SCAN": -2.73, "PBEsol": -2.55, "RPBE": -2.44}]}, {"quantity": "activation energy of that mover's dilute flux in the easiest direction less the perfect crystal's, in eV (with the segregation energy counted)", "methods_and_checks": ["r²SCAN forms and saddles in the DFT code, from a learned potential's search, with the other methods as single points on those structures, scaled to their own lattices. They're at 0 K, with one defect in a small periodic cell. Each activation energy counts from the lowest state in its own cell, so a boundary that binds the mover can have a higher one than the crystal and still carry more. H, B, C, N and O were made to travel only as interstitials. This sort missed its lab check, of activation energies in metals. Differences between guests in one metal were off by 0.41 eV, or 148% of their measured size. Differences between metals' self-diffusion were off by 0.50 eV, or 54% of their measured size. Most guests' measurements are of the triple product, which includes segregation, and were compared with the route's top over the guest in the perfect crystal. The median of three of our higher-energy boundaries stood for a polycrystal. Each was taken in its easiest direction, though a real polycrystal needs the harder ones too."], "members": [{"member": "Cu (fcc)"}, {"member": "Mo (bcc)", "r²SCAN": -4.27, "PBEsol": -3.81, "RPBE": -3.72}]}]}